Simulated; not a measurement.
{"material": "Cmc2₁ BaMgF₄(010) on P4₂/mnm SnO₂(100)", "family": "junctions of semiconductors and insulators", "design": {"substrate": "SnO2", "film": "BaMgF4", "fit": 1}, "method": "One abrupt interface between two stoichiometric slabs in vacuum, at 0 K, with the film strained to the substrate. Indices are on the axes of each space group's standard setting. Each crystal was relaxed beforehand in r²SCAN+rVV10 in VASP. The learned potential PET-MAD ranked its faces and endings, and with D3 chose the arrangement, and but for magnetic metals and some other magnets set the film's thinning and inner displacements and each slab's far face, which DFT holds as they are. r²SCAN+rVV10 in our DFT code (PAW, 480 eV, dipole correction) relaxed up to 6 Å on each side of the interface, and the same atoms of each slab alone, for up to three pairs of endings. The values are those of the pair with the highest work of separation less the cost of its two cuts, which is the potential's less what the bare slabs gain in DFT. Band edges are those of the unstrained bulk crystals in HSE06, plus any spin–orbit shift from r²SCAN in VASP, lined up by the atoms' potentials in each slab's middle, and followed to the interface along any field there.", "check_against_measurements": {"summary": "The valence offsets were compared with published measurements on 103 pairs, whatever face was measured, and the conduction offsets on 40, many of them derived from measured gaps. They were 0.91 and 0.93 eV off (root mean square). Half of the valence offsets were within 0.38 eV, but 19 missed by over 1 eV, and the worst by 3.9 eV. Sorted afterwards, those with a face that is said to be made neutral by a partly filled plane, or with a warning of a field, did no better than predicting no change, and those with a gap of over 6 eV were about 1.2 eV off. The work and the dipole are unchecked. About a fifth of the library was added after this comparison: most of its magnets, ordered alloys and semimetals, every crystal of over 24 atoms, and those with Pr, Nd or a noble gas.", "properties": {"valence offset": {"bar": "missed, with a mean error in a change of 0.92 eV, against a bar of 0.35 and 1.76 for predicting no change", "least_change_taken_as_resolved": "0.95 eV"}, "conduction offset": {"bar": "missed, with a mean error in a change of 0.70 eV, against a bar of 0.35 and 1.42 for predicting no change", "least_change_taken_as_resolved": "0.95 eV"}}}, "known_limit": "Our DFT code often warns that a k-mesh, which is shifted off Γ, lacks the crystal's symmetry. For 107 bulk crystals with that warning, the HSE06 gaps were within 0.1 eV of VASP's. Its effect on the slabs is untested.", "warnings": ["Nothing tests how far the two crystals would react in time, or whether this interface could be grown. Other faces, endings or oxygen contents can give very different values."], "substrate": {"formula": "SnO2", "space_group": "P4_2/mnm", "lattice_lengths_A": [4.752, 4.752, 3.205], "face": "(100)", "cells_in_the_ending": 1, "outer_planes_before_relaxing": "O, Sn at 0.9 Å, O at 1.8 Å, O at 2.4 Å", "on_the_relaxed_bare_face": "each element's outermost atom lies at a depth of 0.0 Å for O and 1.0 Å for Sn", "hse06_gap_eV": 2.85, "r2scan_rvv10_gap_without_spin_orbit_coupling_eV": 1.75, "spin_orbit_coupling_included": true, "bare_ionisation_energy_eV": 9.28, "bare_electron_affinity_eV": 6.43}, "film": {"formula": "BaMgF4", "space_group": "Cmc2_1", "lattice_lengths_A": [4.108, 14.245, 5.765], "face": "(010)", "cells_in_the_ending": 1, "outer_planes_before_relaxing": "F, F at 0.4 Å, Ba at 0.7 Å, MgF at 1.6 Å", "on_the_relaxed_bare_face": "each element's outermost atom lies at a depth of 0.0 Å for F, 0.9 Å for Ba and 1.4 Å for Mg", "note": "The lattice lengths are the unstrained crystal's, and the bare levels the strained film's.", "hse06_gap_eV": 9.46, "r2scan_rvv10_gap_without_spin_orbit_coupling_eV": 8.11, "spin_orbit_coupling_included": true, "bare_ionisation_energy_eV": 10.26, "bare_electron_affinity_eV": 0.8}, "fit": "2 cells of BaMgF₄(010) on 3 of SnO₂(100), with [001] along [01-1], in 45.7 Å² and 144 atoms; the film is strained by +0.7% and −4.2% in the plane and +1.5% along its normal", "values": {"valence_offset_eV": -1.78, "conduction_offset_eV": 4.84, "work_of_separation_J_per_m2": 0.39, "shortest_distance_across_A": 2.26, "interface_dipole_eV": -0.79, "alignment": "straddling (type I), with the lower conduction edge in SnO₂ and the higher valence edge in SnO₂"}, "standard_errors": {}, "definitions": {"valence_offset_eV": "The film's valence edge less the substrate's.", "conduction_offset_eV": "The film's conduction edge less the substrate's.", "work_of_separation_J_per_m2": "The energy to part the interface into two relaxed slabs, with the film still strained.", "shortest_distance_across_A": "The shortest distance between an atom of the substrate and one of the film.", "interface_dipole_eV": "How far joining raises the film's levels against the substrate's, from where a common vacuum level puts them."}, "search": ["the learned potential PET-MAD, with D3's dispersion, relaxed 32 placings, and has a work of separation of 0.38 J/m² for this one", "SnO₂ ends, before relaxing and in one cell of its face, in O, Sn at 0.9 Å, O at 1.8 Å, O at 2.4 Å", "BaMgF₄ ends, before relaxing and in one cell of its face, in F, F at 0.4 Å, Ba at 0.7 Å, MgF at 1.6 Å"], "other_endings": [], "bonding": "shortest distance across 2.26 Å (F–Sn, the film's atom first); contacts within 1.17 times their covalent radii and 0.7 Å of both atoms' shortest: F–Sn 2.2 per nm² at 2.26 Å, Ba–O 4.4 per nm² at 2.71–2.76 Å", "structure": {"cell_A": [[3.205, 4.752, 0.0], [-6.41, 4.752, 0.0], [0.0, 0.0, 53.76]], "symbols": "O Sn O O Sn O O Sn O O Sn O O Sn O O Sn O O Sn O O Sn O O Sn O O Sn O O Sn O O Sn O O Sn O O Sn O O Sn O O Sn O O Sn O O Sn O O Sn O O Sn O O Sn O O Sn O O Sn O O Sn O F F Ba Mg F F F F Mg Ba F F F F Ba Mg F F F F Mg Ba F F F F Ba Mg F F F F Mg Ba F F F F Ba Mg F F F F Mg Ba F F F F Ba Mg F F F F Mg Ba F F F F Ba Mg F F F F Mg Ba F F", "substrate_atoms": 72, "positions_from_the_learned_potential_A": [[-3.21, 6.48, 6.56], [-1.6, 7.07, 7.59], [-3.2, 8.18, 8.45], [-1.6, 5.72, 9.11], [-3.21, 4.76, 9.99], [-4.81, 3.82, 10.9], [-3.2, 6.2, 11.45], [-1.6, 7.13, 12.36], [-3.2, 8.05, 13.29], [-1.6, 5.68, 13.82], [-3.2, 4.75, 14.74], [-4.81, 3.83, 15.66], [-3.2, 6.2, 16.19], [-1.6, 7.13, 17.12], [-3.2, 8.05, 18.04], [-1.6, 5.68, 18.57], [-3.2, 4.75, 19.49], [-4.81, 3.83, 20.4], [-3.22, 6.19, 20.99], [-1.62, 7.16, 21.86], [-3.22, 8.13, 22.8], [-1.63, 5.82, 23.38], [-3.19, 4.64, 24.23], [-4.77, 3.86, 25.19], [-0.0, 1.73, 6.56], [-4.81, 7.07, 7.59], [0.0, 3.43, 8.45], [-4.81, 5.72, 9.11], [-0.0, 0.01, 9.99], [1.6, 3.82, 10.9], [0.0, 1.45, 11.45], [1.6, 2.38, 12.36], [0.0, 3.3, 13.29], [-4.81, 5.68, 13.82], [0.0, 0.0, 14.74], [1.6, 3.83, 15.66], [-0.0, 1.45, 16.19], [1.6, 2.38, 17.12], [0.0, 3.3, 18.04], [-4.81, 5.68, 18.57], [0.0, 0.0, 19.49], [1.61, 3.83, 20.42], [0.03, 1.43, 20.98], [-4.8, 7.14, 21.9], [-0.0, 3.35, 22.72], [-4.8, 5.83, 23.53], [-3.2, 9.48, 24.39], [1.51, 4.16, 25.31], [-0.0, 6.48, 6.56], [-1.6, 2.32, 7.59], [-3.2, 3.43, 8.45], [1.6, 5.72, 9.11], [-0.0, 4.76, 9.99], [-1.6, 3.82, 10.9], [0.0, 6.2, 11.45], [-1.6, 2.38, 12.36], [-3.2, 3.3, 13.29], [1.6, 5.68, 13.82], [-0.0, 4.75, 14.74], [-1.6, 3.83, 15.66], [0.0, 6.2, 16.19], [-1.6, 2.38, 17.12], [-3.2, 3.3, 18.04], [1.6, 5.68, 18.57], [-0.0, 4.75, 19.49], [-1.6, 3.82, 20.39], [-0.01, 6.18, 20.98], [-1.59, 2.36, 21.83], [-3.19, 3.35, 22.7], [1.63, 5.83, 23.42], [-0.01, 4.76, 24.15], [-1.56, 4.1, 25.22], [-1.39, 4.87, 47.2], [-3.05, 2.51, 46.89], [-0.61, 2.52, 46.33], [-0.67, 5.96, 45.76], [0.92, 4.76, 45.59], [-1.61, 4.55, 44.65], [-0.04, 6.9, 44.13], [-0.7, 2.36, 43.27], [-2.28, 3.56, 43.13], [1.0, 4.91, 42.29], [-1.49, 4.81, 41.92], [-2.93, 2.6, 41.56], [0.28, 3.79, 40.0], [-4.69, 3.62, 39.64], [-2.2, 3.72, 39.27], [0.91, 4.75, 38.42], [-0.71, 5.92, 38.31], [-0.06, 3.31, 37.49], [1.54, 5.68, 36.84], [-2.31, 3.55, 36.02], [-0.69, 2.38, 35.91], [-0.6, 6.09, 35.06], [0.11, 3.63, 34.69], [-4.53, 3.79, 34.33], [-1.33, 4.98, 32.77], [-3.09, 2.44, 32.41], [-0.61, 2.52, 31.98], [-0.7, 5.95, 31.18], [0.91, 4.73, 31.03], [-1.71, 4.47, 30.31], [-0.04, 6.93, 29.65], [-3.94, 4.7, 28.69], [-2.26, 3.57, 28.63], [-2.08, 7.45, 27.63], [-1.45, 5.03, 27.72], [-2.81, 2.47, 27.11], [-4.6, 7.25, 47.2], [-6.26, 4.88, 46.89], [-3.81, 4.9, 46.33], [-3.88, 8.33, 45.76], [-2.29, 7.13, 45.59], [-4.82, 6.93, 44.65], [-3.24, 9.28, 44.13], [-3.9, 4.73, 43.27], [-5.49, 5.94, 43.13], [-2.2, 7.28, 42.29], [-4.69, 7.19, 41.92], [-6.13, 4.98, 41.56], [-2.93, 6.17, 40.0], [-1.49, 1.25, 39.64], [-5.41, 6.09, 39.27], [-2.29, 7.13, 38.42], [-3.91, 8.3, 38.31], [-3.27, 5.68, 37.49], [-1.67, 8.06, 36.84], [-5.51, 5.92, 36.02], [-3.89, 4.75, 35.91], [-3.8, 8.47, 35.06], [-3.09, 6.0, 34.69], [-1.32, 1.42, 34.33], [-4.53, 7.35, 32.77], [-6.3, 4.81, 32.41], [-3.81, 4.89, 32.0], [-3.87, 8.3, 31.18], [-2.3, 7.12, 31.13], [-4.85, 6.84, 30.26], [-3.22, 9.26, 29.57], [-0.64, 2.42, 28.84], [-5.46, 5.98, 28.59], [1.0, 4.86, 28.0], [-4.54, 7.24, 27.54], [0.17, 0.48, 26.91]], "relaxed_positions_A": [[-3.21, 6.48, 6.56], [-1.6, 7.07, 7.59], [-3.2, 8.18, 8.45], [-1.6, 5.72, 9.11], [-3.21, 4.76, 9.99], [-4.81, 3.82, 10.9], [-3.2, 6.2, 11.45], [-1.6, 7.13, 12.36], [-3.2, 8.05, 13.29], [-1.6, 5.68, 13.82], [-3.2, 4.75, 14.74], [-4.81, 3.83, 15.66], [-3.2, 6.2, 16.19], [-1.6, 7.13, 17.12], [-3.2, 8.05, 18.04], [-1.6, 5.68, 18.57], [-3.2, 4.75, 19.49], [-4.81, 3.81, 20.39], [-3.23, 6.19, 20.98], [-1.63, 7.17, 21.86], [-3.23, 8.16, 22.78], [-1.64, 5.83, 23.38], [-3.21, 4.63, 24.2], [-4.77, 3.75, 25.11], [-0.0, 1.73, 6.56], [-4.81, 7.07, 7.59], [0.0, 3.43, 8.45], [-4.81, 5.72, 9.11], [-0.0, 0.01, 9.99], [1.6, 3.82, 10.9], [0.0, 1.45, 11.45], [1.6, 2.38, 12.36], [0.0, 3.3, 13.29], [-4.81, 5.68, 13.82], [0.0, 0.0, 14.74], [1.6, 3.83, 15.66], [0.0, 1.45, 16.19], [1.6, 2.38, 17.12], [0.0, 3.3, 18.04], [-4.81, 5.68, 18.57], [0.0, 0.0, 19.49], [1.61, 3.82, 20.41], [0.03, 1.42, 20.97], [-4.8, 7.14, 21.91], [-0.01, 3.37, 22.68], [-4.82, 5.83, 23.54], [-3.21, 9.48, 24.42], [1.48, 4.08, 25.26], [-0.0, 6.48, 6.56], [-1.6, 2.32, 7.59], [-3.2, 3.43, 8.45], [1.6, 5.72, 9.11], [-0.0, 4.76, 9.99], [-1.6, 3.82, 10.9], [0.0, 6.2, 11.45], [-1.6, 2.38, 12.36], [-3.2, 3.3, 13.29], [1.6, 5.68, 13.82], [0.0, 4.75, 14.74], [-1.6, 3.83, 15.66], [0.0, 6.2, 16.19], [-1.6, 2.38, 17.12], [-3.2, 3.3, 18.04], [1.6, 5.68, 18.57], [0.0, 4.75, 19.49], [-1.6, 3.8, 20.38], [-0.02, 6.17, 20.97], [-1.6, 2.35, 21.82], [-3.2, 3.38, 22.65], [1.61, 5.84, 23.42], [-0.03, 4.75, 24.13], [-1.59, 4.02, 25.15], [-1.28, 4.87, 47.0], [-2.95, 2.5, 46.69], [-0.5, 2.52, 46.13], [-0.57, 5.95, 45.56], [1.02, 4.75, 45.39], [-1.5, 4.55, 44.46], [0.07, 6.9, 43.93], [-0.59, 2.35, 43.07], [-2.17, 3.56, 42.93], [1.11, 4.9, 42.09], [-1.38, 4.81, 41.72], [-2.82, 2.6, 41.36], [0.38, 3.79, 39.8], [-4.59, 3.62, 39.44], [-2.09, 3.71, 39.07], [1.02, 4.75, 38.22], [-0.6, 5.92, 38.11], [0.04, 3.3, 37.29], [1.65, 5.68, 36.64], [-2.2, 3.54, 35.83], [-0.58, 2.37, 35.71], [-0.49, 6.09, 34.86], [0.22, 3.62, 34.5], [-4.42, 3.79, 34.13], [-1.22, 4.98, 32.57], [-2.98, 2.43, 32.21], [-0.49, 2.53, 31.84], [-0.6, 5.94, 30.99], [1.03, 4.74, 30.81], [-1.6, 4.46, 30.1], [0.05, 6.93, 29.46], [-3.83, 4.72, 28.41], [-2.16, 3.55, 28.42], [-1.97, 7.39, 27.55], [-1.32, 5.01, 27.55], [-2.73, 2.41, 26.93], [-4.49, 7.25, 47.0], [-6.15, 4.88, 46.69], [-3.71, 4.9, 46.13], [-3.77, 8.33, 45.56], [-2.18, 7.13, 45.39], [-4.71, 6.93, 44.46], [-3.13, 9.28, 43.93], [-3.79, 4.73, 43.07], [-5.38, 5.94, 42.93], [-2.09, 7.28, 42.09], [-4.59, 7.19, 41.72], [-6.02, 4.98, 41.36], [-2.82, 6.16, 39.8], [-1.38, 1.25, 39.44], [-5.3, 6.09, 39.07], [-2.18, 7.13, 38.22], [-3.8, 8.3, 38.11], [-3.16, 5.68, 37.29], [-1.56, 8.06, 36.64], [-5.41, 5.92, 35.83], [-3.79, 4.75, 35.71], [-3.7, 8.47, 34.86], [-2.98, 6.0, 34.5], [-1.22, 1.41, 34.13], [-4.42, 7.35, 32.57], [-6.19, 4.81, 32.21], [-3.69, 4.9, 31.86], [-3.76, 8.3, 30.98], [-2.19, 7.12, 30.9], [-4.74, 6.84, 30.05], [-3.08, 9.25, 29.34], [-0.54, 2.4, 28.63], [-5.36, 5.99, 28.38], [1.1, 4.84, 27.88], [-4.41, 7.24, 27.35], [0.2, 0.62, 26.58]], "largest_force_eV_per_A": 0.145}, "run_times": ["structure search with the learned potential PET-MAD and D3 (144 atoms): 244 s on 16 vCPUs (Intel Xeon).", "r²SCAN+rVV10 potentials and edges of a bulk crystal in our DFT code, 2 runs (6 to 12 atoms): 6 s each on 16 vCPUs (AMD EPYC, Intel Xeon).", "HSE06 band edges of a bulk crystal in our DFT code, 2 runs (6 to 12 atoms): 5 to 13 s each on 16 vCPUs (AMD EPYC).", "r²SCAN+rVV10 relaxation of a slab in our DFT code, 3 runs (72 to 144 atoms): 50 to 682 s each on 16 vCPUs (AMD EPYC).", "r²SCAN+rVV10 single point of a slab in our DFT code, 3 runs (72 to 144 atoms): 32 to 384 s each on 16 vCPUs (AMD EPYC, Intel Xeon)."]}